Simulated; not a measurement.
{"formula": "ThH2Po", "space_group": "Pmmn", "property": "band gap", "method": {"name": "HSE06, without phonons or spin–orbit coupling, but for the values that name the coupling", "program": "dft", "known_error": "We have no test against measurement on compounds of Po or At, and in our tests on 56 of Tl, Pb or Bi, HSE06 without spin–orbit coupling missed the measured gap by 0.5 eV on average, and was usually too wide."}, "notes": ["The change that spin–orbit coupling makes to the gap is from HSE06 made self-consistent with it.", "The gap with the coupling is the one to compare with measurement.", "In our tests on 16 gaps under 4 eV, HSE06 with the coupling was 0.2 eV narrower than measured on average, and it can be 1 eV narrower in an ionic crystal.", "The remaining notes are on the crystal's structure and ground state.", "Nearly all the compounds of Po from which the hull is built are copies of like elements' compounds, so a missing competing phase is likelier than usual.", "The ground state's two gaps alone don't show whether spin–orbit coupling has inverted the bands."], "caution": "Some of these results are doubtful; see the notes after them.", "structure": {"origin_choice": 2, "cell": {"a": 4.036, "b": 6.242, "c": 5.592}, "sites": [["Th", "2a", 0.25, 0.25, 0.1254], ["H", "4e", 0.25, 0.5602, 0.8977], ["Po", "2b", 0.25, 0.75, 0.3807]], "relaxed_in": "r²SCAN", "starting_structure": "a guess, made by putting other elements into another crystal's structure, with its cell estimated from like compounds, by learned potentials and a fit to DFT's volumes"}, "values": {"band_gap_eV": 0.85, "gap_type": "direct", "valence_top_at": "Γ", "conduction_bottom_at": "Γ", "least_direct_gap_eV": 0.85, "band_gap_with_spin_orbit_eV": 0.47, "gap_type_with_spin_orbit": "indirect", "least_direct_gap_with_spin_orbit_eV": 0.54}, "ground_state": {"method": "r²SCAN", "program": "dft", "energy_above_hull_meV_per_atom": 0, "band_gap_eV": 0.74, "band_gap_with_spin_orbit_eV": 0.36, "magnetic_order": "none"}, "notes_on_the_results": {"notes": ["In so narrow a gap the coupling may have inverted the bands, which this calculation doesn't check."]}, "run_times": {"this_property": ["HSE06 single point with band energies (8 atoms, 128 k-points, bands at 2 k-points): 15 s on 16 vCPUs (AMD EPYC).", "HSE06+SOC single point (8 atoms, 128 k-points): 4.2 min on 16 vCPUs (AMD EPYC).", "Together these used 72 vCPU-minutes."]}}